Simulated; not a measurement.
{"formula": "BaPb2AtF5", "space_group": "P4/nmm", "property": "Bader charges", "method": {"name": "r²SCAN, with Bader's analysis of the density", "program": "our DFT code", "known_error": "In our tests on over 100 crystals, our DFT code's and VASP's mean charges of an element differed by 0.01 e in the median, and by about 0.3 e at most, in perchlorates, where our DFT code's match a calculation with all the electrons."}, "notes": ["A Bader charge is not an oxidation state: in a salt it's usually smaller, and in an alloy it also counts how the atoms share the space.", "Our own script averages the atoms' charges, and gives any maximum of the density on a bond between two like atoms of a non-metal or metalloid to those atoms.", "The values leave out spin–orbit coupling.", "The remaining notes are on the crystal's structure and ground state.", "Nearly all the compounds of At from which the hull is built are copies of like elements' compounds, so a missing competing phase is likelier than usual.", "Spin–orbit coupling, left out unless a result names it, is strong in At. In our r²SCAN tests it raised four astatides' formation energies by 0.2 eV per At atom, lowered KAtF₄'s by as much, and narrowed the astatides' gaps by up to 0.9 eV.", "Without spin–orbit coupling, the gap in r²SCAN of a halide of Tl or Pb is typically about 10% too narrow.", "With spin–orbit coupling a gap in r²SCAN is usually too narrow, so it needn't be nearer the real one than the gap without."], "values": {"mean_charges_e": {"Ba": 1.75, "Pb": 1.45, "At": -0.61, "F": -0.81}, "mean_basin_volumes_Å3": {"Ba": 23.2, "Pb": 23.1, "At": 48.7, "F": 13.9}}, "structure": {"origin_choice": 2, "cell": {"a": 6.084, "c": 10.12}, "sites": [["Ba", "2a", 0.75, 0.25, 0], ["Pb", "2c", 0.25, 0.25, 0.2582], ["Pb", "2c", 0.25, 0.25, 0.7022], ["At", "2b", 0.75, 0.25, 0.5], ["F", "2c", 0.25, 0.25, 0.0327], ["F", "8j", 0.0135, 0.0135, 0.8254]], "relaxed_in": "r²SCAN", "starting_structure": "a guess, made by putting other elements into another crystal's structure, with its cell estimated from like compounds, by learned potentials and a fit to DFT's volumes"}, "ground_state": {"method": "r²SCAN", "program": "our DFT code", "energy_above_hull_meV_per_atom": 0, "magnetic_order": "none"}, "run_times": {"this_property": ["Our DFT code, r²SCAN single point with Bader charges (18 atoms, 100 k-points): 28 s on 4 vCPUs (Intel Xeon)."]}}